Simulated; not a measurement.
{"title": "Ordered monolayers of R–C≡CH (R = phenyl) on bare Mo(110)", "method": "Plane-wave PAW DFT in VASP 6.6.1, at 0 K with no vibrations. rev-vdW-DF2 relaxed the structures, and r²SCAN+rVV10, optB88-vdW and BEEF-vdW are single points on those. The three vdW-DFs use VASP's recommended PAW datasets at 500 eV, and r²SCAN+rVV10 harder ones at 600 eV. The single points have real-space projectors, a dipole correction and on a metal a finer mesh of k-points than the relaxations. Smearing is Gaussian, of 0.15 eV on a metal and otherwise 0.03, and energies are extrapolated to none. At each density, rigid molecules with extended chains were packed from random starts, the learned potential PET-MAD-S with D3 relaxed and varied the best of those, and DFT relaxed the lowest few. The free molecule is the lowest of up to four conformers, with its chain extended. Further searches started with a ring lying flat on the face, and at each density also with an upright molecule beside it. That one had to stay bound to the face.", "known_errors": "This kind of calculation missed our marks against measured monolayers, each of which was compared at its measured density, or else at the one with the lowest energy per molecule. For 33 layers the change of work function was off by 0.5 to 0.6 eV (69 to 87%, by the functional), mostly too negative, which is about as poor as guessing one value. Only 8 of those were measured from a clean face, and there rev-vdW-DF2 was off by 0.4 eV (56%). The tilts of 22 were off by 23° (109%), mostly too large. The thicknesses of 13 were off by 18%, and the densities of 18 by 19%, both mostly too small. The energies are unchecked. A second, harder search of 55 random layers found a packing over 0.1 eV lower for 3 of them, by up to 0.3 eV (16%). It moved their changes of work function, which depend strongly on the packing, by about 0.14 eV (12%) on average, and by up to 1.6 eV. Finer k-points moved 16 layers' energies by at most 0.02 eV (0.3% on average). The layer is a perfect crystal with at most three molecules in its cell, on a flat face. So small a cell can space the heads unevenly, which overstates a layer's crowding. A real layer has disordered chains, domains and pinholes, and may rebuild the face, as thiolates do on Cu, Ag and Au by binding adatoms. The search started from the stated form of the head, with acidic protons free to move, so another form may be lower. No barrier to forming the layer, or to its falling apart, was calculated. The energies leave out the entropy that a gas loses on binding, and any solvent, so they don't by themselves say which density forms. ", "face": {"name": "bare Mo(110)", "made": "The slab was cut from the bulk crystal, with 4 atomic layers. The lowest 2 are held at the bulk's places. It keeps the lattice constants of r²SCAN+rVV10, and was relaxed again in each layer's own cell."}, "molecule": {"formula": "C₈H₆", "smiles": "C#Cc1ccccc1", "R": "phenyl"}, "equation": "R–C≡CH → RCC* + ½ H₂", "notation": "* marks what is on the face, and a negative energy is downhill from the clean face and the gas. A tilt is from the face's normal, and the thickness runs from the clean face's highest atom to each molecule's highest, both other than H, and is averaged over the cell's molecules. The change of work function is that of the vacuum level over the face, against that under the slab.", "layers": [{"molecules_per_nm²": 4.77, "area_per_molecule_Å²": 21.0, "molecules_in_the_cell": 2, "k_points": "5×9", "energy_of_the_equation_per_molecule_eV": {"rev-vdW-DF2": -3.65, "r²SCAN+rVV10": -3.94, "optB88-vdW": -3.6, "BEEF-vdW": -3.04}, "energy_per_area_in_rev-vdW-DF2_eV_per_nm²": -17.4, "change_of_work_function_eV": {"rev-vdW-DF2": -0.77, "r²SCAN+rVV10": -0.76, "optB88-vdW": -0.72, "BEEF-vdW": -0.61}, "work_function_of_the_clean_slab_eV": {"rev-vdW-DF2": 4.82, "r²SCAN+rVV10": 4.75, "optB88-vdW": 4.84, "BEEF-vdW": 4.78}, "tilt_of_each_tail_degrees": [11, 11], "thickness_Å": 6.0, "each_molecule's_bonds_to_the_face_Å": ["C–Mo 1.99, C–Mo 2.15, C–Mo 2.16, C–Mo 2.18, C–Mo 2.42, C–Mo 2.45", "C–Mo 1.99, C–Mo 2.15, C–Mo 2.16, C–Mo 2.18, C–Mo 2.41, C–Mo 2.46"], "packings_relaxed_with_the_potential": 73, "DFT's_other_packings_above_it_eV_per_molecule": [0.06, 0.29]}, {"molecules_per_nm²": 4.09, "area_per_molecule_Å²": 24.5, "molecules_in_the_cell": 2, "k_points": "5×8", "energy_of_the_equation_per_molecule_eV": {"rev-vdW-DF2": -3.71, "r²SCAN+rVV10": -4.0, "optB88-vdW": -3.65, "BEEF-vdW": -3.15}, "energy_per_area_in_rev-vdW-DF2_eV_per_nm²": -15.2, "change_of_work_function_eV": {"rev-vdW-DF2": -0.78, "r²SCAN+rVV10": -0.8, "optB88-vdW": -0.73, "BEEF-vdW": -0.62}, "work_function_of_the_clean_slab_eV": {"rev-vdW-DF2": 4.84, "r²SCAN+rVV10": 4.77, "optB88-vdW": 4.85, "BEEF-vdW": 4.79}, "tilt_of_each_tail_degrees": [33, 9], "thickness_Å": 5.7, "each_molecule's_bonds_to_the_face_Å": ["C–Mo 2.00, C–Mo 2.16, C–Mo 2.17, C–Mo 2.20, C–Mo 2.36, C–Mo 2.37", "C–Mo 2.01, C–Mo 2.15, C–Mo 2.15, C–Mo 2.20, C–Mo 2.43, C–Mo 2.43"], "packings_relaxed_with_the_potential": 72, "DFT's_other_packings_above_it_eV_per_molecule": [0.05, 0.19]}, {"molecules_per_nm²": 3.58, "area_per_molecule_Å²": 28.0, "molecules_in_the_cell": 1, "k_points": "8×8", "energy_of_the_equation_per_molecule_eV": {"rev-vdW-DF2": -3.76, "r²SCAN+rVV10": -4.06, "optB88-vdW": -3.69, "BEEF-vdW": -3.19}, "energy_per_area_in_rev-vdW-DF2_eV_per_nm²": -13.5, "change_of_work_function_eV": {"rev-vdW-DF2": -0.73, "r²SCAN+rVV10": -0.76, "optB88-vdW": -0.7, "BEEF-vdW": -0.58}, "work_function_of_the_clean_slab_eV": {"rev-vdW-DF2": 4.86, "r²SCAN+rVV10": 4.76, "optB88-vdW": 4.85, "BEEF-vdW": 4.79}, "tilt_of_each_tail_degrees": [33], "thickness_Å": 5.3, "each_molecule's_bonds_to_the_face_Å": ["C–Mo 2.03, C–Mo 2.16, C–Mo 2.16, C–Mo 2.21, C–Mo 2.33, C–Mo 2.35"], "packings_relaxed_with_the_potential": 59, "DFT's_other_packings_above_it_eV_per_molecule": [0.06, 0.11]}], "between_the_densities": {"molecules_per_nm²_with_the_lowest_energy_per_molecule": {"rev-vdW-DF2": 3.58, "r²SCAN+rVV10": 3.58, "optB88-vdW": 3.58, "BEEF-vdW": 3.58}, "one_density_is_within_0.05_eV_of_the_lowest_in_every_method": true, "energy_of_each_added_molecule_eV": {"from 3.58 to 4.09 per nm²": {"rev-vdW-DF2": -3.3, "r²SCAN+rVV10": -3.6, "optB88-vdW": -3.4, "BEEF-vdW": -2.9}, "from 4.09 to 4.77 per nm²": {"rev-vdW-DF2": -3.3, "r²SCAN+rVV10": -3.6, "optB88-vdW": -3.3, "BEEF-vdW": -2.4}}, "note": "An added molecule's energy is a small difference between two layers, which magnifies their errors several times."}, "structure_of_one_layer": {"molecules_per_nm²": 4.77, "cell_Å": [[5.446, 7.701, 0.0], [-3.63, 2.567, 0.0], [0.0, 0.0, 36.0]], "atoms_Å": ["Mo 0.91 1.28 1.00 held", "Mo 1.82 2.57 3.22 held", "Mo 2.73 3.86 5.45", "Mo 3.60 5.15 7.76", "Mo 0.00 3.85 1.00 held", "Mo 0.91 5.13 3.22 held", "Mo 1.82 6.42 5.46", "Mo 2.74 7.70 7.63", "Mo 2.72 3.85 1.00 held", "Mo 3.63 5.13 3.22 held", "Mo 4.54 6.41 5.45", "Mo 0.01 -0.01 7.63", "Mo 1.82 6.42 1.00 held", "Mo 2.72 7.70 3.22 held", "Mo -1.81 1.29 5.45", "Mo -0.93 2.59 7.77", "Mo 4.54 6.42 1.00 held", "Mo 0.00 0.00 3.22 held", "Mo 0.91 1.28 5.47", "Mo 1.83 2.57 7.63", "Mo -1.82 1.28 1.00 held", "Mo -0.91 2.57 3.22 held", "Mo -0.00 3.84 5.45", "Mo 0.91 5.12 7.63", "C 0.38 1.65 8.93", "C 1.49 0.90 9.35", "C 1.74 0.70 10.80", "C 0.68 0.30 11.63", "C 0.88 0.11 13.00", "C 2.14 0.33 13.56", "C 3.20 0.74 12.74", "C 3.01 0.91 11.37", "H -0.31 0.14 11.20", "H 0.04 -0.20 13.63", "H 2.30 0.19 14.63", "H 4.19 0.91 13.17", "H 3.84 1.22 10.74", "C 1.29 6.80 8.93", "C 2.36 5.99 9.35", "C 2.63 5.80 10.80", "C 2.84 4.53 11.36", "C 3.05 4.38 12.73", "C 3.07 5.50 13.56", "C 2.86 6.77 13.02", "C 2.64 6.92 11.65", "H 2.83 3.65 10.70", "H 3.22 3.38 13.14", "H 3.24 5.38 14.63", "H 2.87 7.65 13.66", "H 2.46 7.92 11.23"]}, "run_times": ["rev-vdW-DF2 relaxation of a molecule in VASP, with the learned potential PET-MAD-S choosing the steps (14 atoms): 182 s on 32 vCPUs (AMD EPYC).", "single points of a molecule in VASP, in rev-vdW-DF2, optB88-vdW, BEEF-vdW (14 atoms): 249 s on 32 vCPUs (AMD EPYC).", "single points of a molecule in VASP, in r²SCAN+rVV10 (14 atoms): 200 s on 32 vCPUs (AMD EPYC).", "rev-vdW-DF2 relaxation of a molecule in VASP, with the learned potential PET-MAD-S choosing the steps (2 atoms): 160 s on 8 vCPUs (AMD EPYC).", "single points of a molecule in VASP, in rev-vdW-DF2, optB88-vdW, BEEF-vdW (2 atoms): 206 s on 8 vCPUs (AMD EPYC).", "single points of a molecule in VASP, in r²SCAN+rVV10 (2 atoms): 183 s on 8 vCPUs (AMD EPYC).", "search over packings with the learned potential PET-MAD-S and D3, 5 runs (50 to 58 atoms): 173 to 328 s each on 32 vCPUs (AMD EPYC, Intel Xeon).", "rev-vdW-DF2 relaxation in VASP, with the learned potential PET-MAD-S choosing the steps, 15 runs (16 to 50 atoms): 856 to 2,884 s each on 16 vCPUs (AMD EPYC, Intel Xeon).", "single points in VASP, in rev-vdW-DF2, optB88-vdW, BEEF-vdW, 10 runs (16 to 50 atoms): 1,812 to 5,323 s each on 16 vCPUs (AMD EPYC, Intel Xeon).", "single points in VASP, in r²SCAN+rVV10, 6 runs (16 to 54 atoms): 2,189 to 7,915 s each on 32 vCPUs (AMD EPYC, Intel Xeon).", "single points in VASP, in rev-vdW-DF2, with spin, 2 runs (29 to 50 atoms): 974 to 1,775 s each on 16 vCPUs (AMD EPYC).", "rev-vdW-DF2 relaxation in VASP, with the learned potential PET-MAD-S choosing the steps, 3 runs (54 atoms): 730 to 2,359 s each on 32 vCPUs (AMD EPYC, Intel Xeon).", "single points in VASP, in rev-vdW-DF2, optB88-vdW, BEEF-vdW, 2 runs (54 atoms): 2,528 to 2,947 s each on 32 vCPUs (AMD EPYC).", "single points in VASP, in rev-vdW-DF2, with spin (54 atoms): 1,856 s on 32 vCPUs (AMD EPYC).", "search over packings with the learned potential PET-MAD-S and D3, 2 runs (29 atoms): 150 to 165 s each on 16 vCPUs (AMD EPYC)."]}